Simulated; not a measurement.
{"subject": "a clean grain boundary", "material": "TiN (rock salt)", "boundary": "Σ5 (430)/(100)[001] asymmetric tilt boundary", "method": "Plane-wave PAW DFT in our DFT code, at 0 K, without vibrations or spin–orbit coupling. The cell is a periodic bicrystal of 128 atoms, with two equivalent boundaries about 14 Å apart. r²SCAN relaxed its atoms (to 0.01 eV/Å, from a shaken start in place of the program's test for saddles) and its third vector, with the other two held at r²SCAN's bulk lattice. The boundary's energy is the bicrystal's excess over the perfect crystal, on the same k-points in the plane. The work of separation is the energy to part one boundary into two faces in the same repeat, so it has no plastic work and no larger reconstruction. The faces are as the cut leaves them, and may keep part of the boundary. r²SCAN relaxed the faces on a coarser mesh, and their energy is on the bicrystal's. The values in PBEsol and RPBE are single points on r²SCAN's structures, scaled evenly to each method's own bulk volume. The bicrystal's mesh has 72 k-points, a Gaussian smearing of 0.15 eV is extrapolated to none, and the smooth cutoff's middle is 510 eV in r²SCAN, 480 eV in PBEsol and 480 eV in RPBE. The search for lower electronic states was on for these energies.", "search": "Potentials only proposed the structures. 3,733 trials, many with annealing, varied the grains' slide and the boundary's number of atoms, in repeats of up to 2 coincidence cells, at the crystal's own composition. Most ran on the learned potential NEP89, and the learned potential PET-MAD ranked the best. The first two searches, which were independent, ended on the same energy. r²SCAN relaxed 4 candidates, and this is the lowest that ended soundly, or the simplest within 0.003 J/m² plus 0.7% of it. The cut is the weakest that the potential found among 86 flat and wavy ones, with the two weakest compared in r²SCAN.", "lab_check": "Our energies of conducting compounds' boundaries have no lab check, as we found no usable measurement.", "our_tests": "These are of samples from all our crystals. Of 62 boundaries searched again, about three times as long and from other seeds, 4 fell by 3 to 5% in energy and no other by over 1%. In 30, grains 1.7 times as thick changed the energy by 1.3% on average (at most 6.5%), and the excess volume by 0.03 Å (10% of its mean). Relaxing 13 again, with no symmetry and the program's own tolerances and test for saddles, left 12 within 0.5%, while one grain of the other transformed. On six, VASP's r²SCAN was within 3% of our DFT code's in the work of separation, and in the energy within 4%, or 0.003 J/m² for a twin of 0.02.", "doubts": ["Its work of separation is an upper bound, as a larger repeat or a further search may find a weaker cut."], "geometry": {"disorientation_deg": 36.9, "lower_grain's_directions": {"x": "[001]", "y": "[3-40]"}, "r²SCAN_lattice_constants_A": [4.232, 4.232, 4.232], "in_series": ["the misorientation of the (310) twin, on other planes through [001], at 18.4° (the plane's inclination to (310))"]}, "boundary_energy_J_m2": {"r²SCAN": 2.055, "PBEsol": 2.186, "RPBE": 1.668}, "work_of_separation_J_m2": {"r²SCAN": 2.13, "PBEsol": 2.06, "RPBE": 1.47}, "agreement": "The methods agree on the sign of the boundary's energy, and span 25% of r²SCAN's value. The methods agree on the sign of the work of separation, and span 31% of r²SCAN's value.", "r²SCAN_plain_faces": {"about": "r²SCAN relaxed the perfect crystal's slab, 14 Å thick or more and in its smallest repeat, at the flat cut on this plane that the potential found weakest. Where the grains' planes differ, it's the mean of their two slabs. The work to those faces is the work of that cleaving less the boundary's energy.", "work_of_cleaving_the_perfect_crystal_J_m2": 4.17, "work_of_separation_to_those_faces_J_m2": 2.12}, "r²SCAN_form": {"about": "A bond joins unlike atoms within 2.64 Å, so any between like atoms go uncounted. An atom is disturbed if its nearest shells, of twelve or more atoms, lie, as a root mean square, over a tenth of the shortest bond from their places in either grain. A hole's radius is the distance from its middle to the nearest nucleus. Counts are for one boundary.", "excess_volume_A3_per_A2": 0.83, "repeat_in_coincidence_cells": 1, "repeat's_area_A2": 44.8, "the_boundary's_plane_is": "no mirror or glide plane", "disturbed_atoms_per_nm2": 62.5, "net_bonds_missing_per_nm2": 17.9, "bonds_cut_in_separation_per_nm2": 22.3, "shortest_distances_A": {"bicrystal": {"N–N": 2.77, "N–Ti": 1.94, "Ti–Ti": 2.82}, "bulk": {"N–N": 2.99, "N–Ti": 2.12, "Ti–Ti": 2.99}}, "roomiest_hole's_radius_A": {"bicrystal": 2.37, "bulk": 1.83}}, "r²SCAN_sites": {"about": "The 12 most disturbed of the boundary's unlike sites, and then the bulk's.", "columns": ["element", "height_over_the_boundary_A", "in_each_repeat", "bonds", "shortest_bond_A", "mean_bond_A", "voronoi_volume_A3", "bader_charge_e"], "rows": [["Ti", 0.29, 1, 5, 1.99, 2.09, 11.2, 1.77], ["N", 0.34, 1, 5, 2.02, 2.1, 11.3, -1.74], ["Ti", -1.67, 1, 5, 2.02, 2.09, 11.4, 1.74], ["N", -1.67, 1, 5, 2.02, 2.09, 11.4, -1.74], ["Ti", 0.47, 1, 5, 2.03, 2.14, 11.4, 1.58], ["N", 0.45, 1, 5, 1.97, 2.07, 10.5, -1.73], ["Ti", 0.27, 1, 5, 1.97, 2.08, 11.8, 1.84], ["N", 0.31, 1, 5, 2.02, 2.08, 12.3, -1.77], ["Ti", -1.3, 1, 5, 1.94, 2.08, 12.0, 1.8], ["N", -1.19, 1, 5, 1.99, 2.09, 13.1, -1.77], ["Ti", -2.3, 1, 5, 1.99, 2.07, 10.4, 1.61], ["N", -2.28, 1, 5, 2.02, 2.07, 10.4, -1.7], ["Ti", "bulk", null, 6, 2.12, 2.12, 9.5, 1.83], ["N", "bulk", null, 6, 2.12, 2.12, 9.5, -1.83]]}, "r²SCAN_other_forms": [{"repeat_in_coincidence_cells": 1, "boundary_energy_J_m2": 2.111, "excess_volume_A3_per_A2": 1.17}, {"repeat_in_coincidence_cells": 1, "boundary_energy_J_m2": 2.161, "excess_volume_A3_per_A2": 1.01}], "r²SCAN_structure": {"about": "The relaxed bicrystal, in Cartesian Å. One boundary lies at z = 14.38, and the other at about -1.", "cell": [[4.232, 0.0, 0.0], [2.116, 10.58, 0.0], [2.116, 4.215, 28.754]], "atoms": ["N 4.23 8.34 0.32", "Ti 2.12 8.21 0.44", "N 2.12 0.85 0.81", "Ti 4.23 0.91 0.81", "N 2.12 3.85 1.41", "Ti 4.23 3.87 1.43", "N 2.12 6.71 1.67", "Ti 4.23 6.70 1.71", "Ti 4.23 9.65 1.91", "N 2.12 9.73 1.98", "Ti 2.12 2.11 2.49", "N 4.23 2.11 2.51", "Ti 2.12 5.13 3.00", "N 4.23 5.07 3.02", "N 4.23 8.04 3.34", "Ti 2.12 8.09 3.36", "Ti 6.35 10.99 3.73", "N 4.23 10.98 3.73", "N 2.12 3.38 4.23", "Ti 4.23 3.35 4.25", "Ti 4.23 6.36 4.65", "N 2.12 6.38 4.67", "Ti 4.23 9.33 5.04", "N 2.12 9.32 5.06", "N 4.23 1.67 5.48", "Ti 2.12 1.68 5.50", "N 4.23 4.65 5.91", "Ti 2.12 4.64 5.93", "Ti 2.12 7.62 6.32", "N 4.23 7.63 6.33", "N 4.23 10.58 6.76", "Ti 6.35 10.58 6.76", "N 2.12 2.95 7.19", "Ti 4.23 2.96 7.19", "Ti 4.23 5.94 7.58", "N 2.12 5.93 7.60", "Ti 4.23 8.90 8.01", "N 6.35 8.91 8.03", "N 4.23 1.26 8.45", "Ti 2.12 1.25 8.47", "N 4.23 4.20 8.84", "Ti 2.12 4.22 8.86", "Ti 2.12 7.23 9.26", "N 4.23 7.20 9.28", "N 4.23 10.18 9.78", "Ti 6.35 10.17 9.78", "Ti 4.23 2.49 10.15", "N 2.12 2.54 10.17", "N 2.12 5.51 10.49", "Ti 4.23 5.45 10.51", "N 6.35 8.47 11.01", "Ti 4.23 8.47 11.02", "N 6.35 11.43 11.53", "Ti 4.23 11.51 11.60", "Ti 2.12 3.88 11.80", "N 4.23 3.87 11.84", "Ti 2.12 6.71 12.08", "N 4.23 6.73 12.10", "Ti 6.35 9.67 12.70", "N 4.23 9.73 12.71", "Ti 4.23 2.37 13.08", "N 2.12 2.24 13.19", "N 2.12 5.31 13.58", "Ti 4.23 5.51 13.71", "Ti 4.23 9.17 14.65", "Ti 2.12 3.58 14.67", "N 6.35 9.33 14.69", "N 4.23 3.55 14.72", "N 4.23 7.21 14.83", "Ti 2.12 7.21 14.85", "Ti 4.23 3.21 16.71", "Ti 6.35 9.54 16.71", "N 4.23 9.52 16.77", "N 2.12 3.19 16.79", "N 6.35 11.66 16.86", "N 6.35 7.35 16.88", "Ti 4.23 7.30 16.93", "Ti 4.23 11.66 16.98", "N 4.23 5.25 17.06", "Ti 2.12 5.24 17.13", "N 4.23 11.63 18.95", "Ti 4.23 9.51 18.95", "N 6.35 9.53 18.96", "Ti 6.35 11.64 18.98", "Ti 6.35 7.42 18.98", "Ti 2.12 3.15 19.02", "N 4.23 7.39 19.03", "N 4.23 3.16 19.04", "N 2.12 5.28 19.08", "Ti 4.23 5.26 19.10", "Ti 4.23 11.64 21.04", "N 4.23 9.52 21.06", "N 6.35 11.63 21.12", "Ti 6.35 9.52 21.13", "N 6.35 7.40 21.13", "Ti 4.23 7.40 21.13", "Ti 2.12 5.28 21.14", "N 2.12 3.16 21.15", "N 4.23 5.28 21.21", "Ti 4.23 3.16 21.23", "Ti 4.23 9.54 23.16", "N 6.35 9.52 23.18", "N 4.23 11.64 23.23", "N 4.23 7.41 23.23", "Ti 6.35 11.64 23.25", "Ti 6.35 7.37 23.28", "Ti 4.23 13.74 23.29", "N 2.12 5.27 23.31", "N 6.35 13.75 23.32", "Ti 4.23 5.29 23.32", "Ti 6.35 9.55 25.14", "N 4.23 9.55 25.21", "Ti 6.35 13.71 25.29", "Ti 4.23 7.50 25.34", "N 6.35 7.44 25.39", "N 4.23 13.71 25.41", "N 6.35 11.61 25.47", "N 4.23 5.28 25.50", "Ti 6.35 5.26 25.55", "Ti 4.23 11.58 25.56", "Ti 6.35 7.58 27.41", "N 4.23 7.59 27.44", "N 4.23 11.24 27.55", "N 6.35 5.47 27.58", "Ti 6.35 11.22 27.60", "Ti 4.23 5.62 27.62", "Ti 4.23 9.28 28.56", "N 6.35 9.49 28.68"]}, "run_times": ["search for the boundary's low forms, on the learned potential NEP89 (in LAMMPS) and the learned potential PET-MAD, 4 runs: 602 to 1,715 s each on 16 vCPUs (AMD EPYC, Intel Xeon).", "r²SCAN relaxation of the bulk, in our DFT code (2 atoms): 16 s on 16 vCPUs (AMD EPYC).", "r²SCAN relaxation of one form of the boundary, with single points of it and of the perfect crystal, in our DFT code, 3 runs (114 to 128 atoms): 417 to 2,539 s each on 16 vCPUs (AMD EPYC, Intel Xeon).", "r²SCAN relaxation of one form of the boundary, with single points of it and of the perfect crystal, in our DFT code (264 atoms): 817 s on 32 vCPUs (AMD EPYC).", "r²SCAN single points of the bicrystal and the perfect crystal, in our DFT code, 3 runs (114 to 128 atoms): 1,633 to 2,392 s each on 32 vCPUs (AMD EPYC).", "search for the weakest cut, on the learned potential PET-MAD (128 atoms): 120 s on 16 vCPUs (AMD EPYC).", "r²SCAN relaxation and single point of the cleaved cell, in our DFT code, 2 runs (128 atoms): 3,541 to 4,049 s each on 32 vCPUs (Intel Xeon).", "PBEsol relaxation of the bulk, in our DFT code (2 atoms): 14 s on 16 vCPUs (AMD EPYC).", "PBEsol single points of the bicrystal and the perfect crystal, in our DFT code, in which at least one calculation stopped for want of memory: 685 s on 16 vCPUs (Intel Xeon).", "PBEsol single points of the bicrystal and the perfect crystal, in our DFT code (128 atoms): 3,698 s on 32 vCPUs (Intel Xeon).", "PBEsol single point of the cleaved cell, in our DFT code (128 atoms): 1,610 s on 32 vCPUs (Intel Xeon).", "RPBE relaxation of the bulk, in our DFT code (2 atoms): 17 s on 16 vCPUs (AMD EPYC).", "RPBE single points of the bicrystal and the perfect crystal, in our DFT code, in which at least one calculation stopped for want of memory: 366 s on 16 vCPUs (AMD EPYC).", "RPBE single points of the bicrystal and the perfect crystal, in our DFT code (128 atoms): 3,722 s on 32 vCPUs (AMD EPYC 9755).", "RPBE single point of the cleaved cell, in our DFT code (128 atoms): 894 s on 32 vCPUs (AMD EPYC 9755).", "search for the perfect crystal's weakest flat cut, on the learned potential PET-MAD (68 atoms): 27 s on 8 vCPUs (AMD EPYC).", "r²SCAN relaxation and single point of the cleaved cell, in our DFT code (68 atoms): 1,810 s on 16 vCPUs (Intel Xeon).", "r²SCAN relaxation and single point of the cleaved cell, in our DFT code (14 atoms): 60 s on 8 vCPUs (AMD EPYC)."]}